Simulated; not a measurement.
{"series": "The cleavage of 1T-HfS2", "what_changes": "the plane", "about": "These values are gathered from the members' own records, and the series may have further members that aren't given here. A pair of members is compared in the methods that have both. The methods disagree on it if two put it in opposite orders, each by more than any stated margin, and it's otherwise too close to tell if one is within that margin. Signs are counted likewise. A percentage is null where the mean size is within the margin. Agreement between methods doesn't show that they're right.", "quantities": [{"quantity": "the lowest relaxed work of separation, in J/m²", "methods_and_checks": ["The work of separation is the energy to part the crystal at a cut, per unit area, and so is the sum of the two new faces' energies. The rigid one moves the two sides apart with no atom relaxed, and the traction is its slope with the opening. r²SCAN+rVV10 relaxed a member in VASP 6.6.1 (a patched build), and any other functional is a single point on its structures, strained to its own lattice but for HSE06 and r²SCAN+rVV10. On the cases calculated so far, the main method missed its check against published measurements, most of them taken from abstracts or at second hand: Griffith's toughness was off by 31% (0.18 MPa√m) at the median of 37 measured planes of brittle crystals, and too low in 25, and the order was right in 92% of the pairs whose measurements differ by over 30%. The plane of lowest toughness was one that is seen to cleave most readily in 36 of 47 crystals. "], "members": [{"member": "(0 0 0 1)", "r2SCAN+rVV10": 0.314}, {"member": "(1 0 -1 0)", "note": "The wider slab's relaxation reaches its held middle, whose bonds changed by up to 3.5% and whose forces reach 0.5 eV/Å. So a thicker slab may give a lower work. ", "r2SCAN+rVV10": 1.562, "rev-vdW-DF2": 1.464, "optB88-vdW": 1.514}]}, {"quantity": "the rigid work of separation, in J/m²", "methods_and_checks": ["The work of separation is the energy to part the crystal at a cut, per unit area, and so is the sum of the two new faces' energies. The rigid one moves the two sides apart with no atom relaxed, and the traction is its slope with the opening. r²SCAN+rVV10 relaxed a member in VASP 6.6.1 (a patched build), and any other functional is a single point on its structures, strained to its own lattice but for HSE06 and r²SCAN+rVV10. On the cases calculated so far, the main method missed its check against published measurements, most of them taken from abstracts or at second hand: Griffith's toughness was off by 31% (0.18 MPa√m) at the median of 37 measured planes of brittle crystals, and too low in 25, and the order was right in 92% of the pairs whose measurements differ by over 30%. The plane of lowest toughness was one that is seen to cleave most readily in 36 of 47 crystals. "], "members": [{"member": "(0 0 0 1)", "r2SCAN+rVV10": 0.314}, {"member": "(1 0 -1 0)", "note": "The wider slab's relaxation reaches its held middle, whose bonds changed by up to 3.5% and whose forces reach 0.5 eV/Å. So a thicker slab may give a lower work. ", "r2SCAN+rVV10": 2.34, "rev-vdW-DF2": 2.14, "optB88-vdW": 2.17}]}, {"quantity": "the peak of the rigid traction, in GPa", "methods_and_checks": ["The work of separation is the energy to part the crystal at a cut, per unit area, and so is the sum of the two new faces' energies. The rigid one moves the two sides apart with no atom relaxed, and the traction is its slope with the opening. r²SCAN+rVV10 relaxed a member in VASP 6.6.1 (a patched build), and any other functional is a single point on its structures, strained to its own lattice but for HSE06 and r²SCAN+rVV10. On the cases calculated so far, the main method missed its check against published measurements, most of them taken from abstracts or at second hand: Griffith's toughness was off by 31% (0.18 MPa√m) at the median of 37 measured planes of brittle crystals, and too low in 25, and the order was right in 92% of the pairs whose measurements differ by over 30%. The plane of lowest toughness was one that is seen to cleave most readily in 36 of 47 crystals. "], "members": [{"member": "(0 0 0 1)", "r2SCAN+rVV10": 1.52}, {"member": "(1 0 -1 0)", "note": "The wider slab's relaxation reaches its held middle, whose bonds changed by up to 3.5% and whose forces reach 0.5 eV/Å. So a thicker slab may give a lower work. ", "r2SCAN+rVV10": 16.2, "rev-vdW-DF2": 15.0, "optB88-vdW": 14.7}]}, {"quantity": "Griffith's toughness at its least, in MPa√m", "methods_and_checks": ["The work of separation is the energy to part the crystal at a cut, per unit area, and so is the sum of the two new faces' energies. The rigid one moves the two sides apart with no atom relaxed, and the traction is its slope with the opening. r²SCAN+rVV10 relaxed a member in VASP 6.6.1 (a patched build), and any other functional is a single point on its structures, strained to its own lattice but for HSE06 and r²SCAN+rVV10. On the cases calculated so far, the main method missed its check against published measurements, most of them taken from abstracts or at second hand: Griffith's toughness was off by 31% (0.18 MPa√m) at the median of 37 measured planes of brittle crystals, and too low in 25, and the order was right in 92% of the pairs whose measurements differ by over 30%. The plane of lowest toughness was one that is seen to cleave most readily in 36 of 47 crystals. "], "members": [{"member": "(0 0 0 1)", "r2SCAN+rVV10": 0.105}, {"member": "(1 0 -1 0)", "note": "The wider slab's relaxation reaches its held middle, whose bonds changed by up to 3.5% and whose forces reach 0.5 eV/Å. So a thicker slab may give a lower work. ", "r2SCAN+rVV10": 0.334}]}]}